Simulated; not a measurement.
{"subject": "Segregation of Ti to the Σ9 (114)[1-10] symmetric tilt boundary of Cu (fcc)", "series": ["Guests at the Σ9 (114)[1-10] symmetric tilt boundary of Cu (fcc), in which the guest changes", "Ti at the grain boundaries of Cu (fcc), in which the boundary changes", "Ti at the Σ9 (114)[1-10] symmetric tilt boundary of fcc metals, in which the host changes"], "method": "Plane-wave PAW r²SCAN, at a cutoff of 450 eV, with no spin–orbit coupling, zero-point energy or entropy. The periodic cell has 216 sites and one guest for every 1.08 nm² of the boundary, 10.1 Å from its images. Its size is fixed, and its second boundary, whose atoms are held, is 11.5 Å away. The learned potential PET-MAD proposed forms at the boundary from 24 starts. r²SCAN relaxed 7 of those forms, mostly the likeliest to be lowest. The perfect crystal, in a cell of 108 sites, was searched likewise. The starts had the guest both on sites and in holes, and an atom that it replaces goes to the perfect crystal. A guest beside a vacancy wasn't tried, and a large one may lie lower there. Relaxations ran to 0.015 eV/Å, looser than the program's default, on 4 k-points with a Gaussian smearing of 0.25 eV. Each energy is a single point on 24 k-points, at a smearing of 0.15 eV, with a search for lower electronic states, extrapolated to no smearing. In those the program solves a few k-points and interpolates to the rest, which isn't its default, and the search's trials take a coarser mesh. The other cells' meshes are about as dense. The other methods are such single points on r²SCAN's lowest structures, scaled to their own volume of Cu: PBEsol (360 eV, lengths × 0.9964) and RPBE (360 eV, lengths × 1.0269). Neighbours are an element's atoms up to 1.25 times as far as its nearest. A segregation energy is a form's energy less that of the guest's lowest form in the perfect crystal, so a negative one means that the boundary binds it. Whether the guest would dissolve or precipitate isn't tested.", "known_errors": "In our tests on 14 cases in metals, twice the area moved the lowest segregation energy by 0.04 eV on average (6% of the mean size, and at most 0.20 eV), and the change in the work of separation by 0.05 eV on average (5% of the mean size, and at most 0.39 eV). Harder searches on other potentials found a form over 0.05 eV lower, in the bulk or at the boundary, in none of 40 random cases, and on the faces in 1 of 40.", "lab_check": "This sort missed its lab check, of segregation energies in metals. Differences between guests' enthalpies in one metal were off by 0.43 eV, or 139% of their measured size. The median of three of our higher-energy boundaries stood for a polycrystal. Ours is the lowest site's energy at 0 K, while a measurement is made hot, and averages over many sites.", "clean_boundary": {"method": "r²SCAN", "crystal": "fcc", "sigma": 9, "disorientation_deg": 38.94, "energy_J_m2": 0.664, "excess_volume_A": 0.12, "work_of_separation_J_m2": 3.12, "roomiest_hole_radius_A": 1.9, "roomiest_hole_radius_in_the_bulk_A": 1.79, "repeat_in_coincidence_cells": 1, "found_by": "A search of 12,279 trials on interatomic potentials, ranked by the learned PET-MAD, varied the grains' slide, the boundary's number of atoms and its repeat, at the crystal's composition. r²SCAN relaxed the lowest candidates, and this is the lowest of those that ended soundly, or the simplest that ties with it."}, "in_the_perfect_crystal": [{"form": "in place of Cu", "r²SCAN": {"site_without_the_guest": {"neighbours": "12 Cu at a mean 2.53 Å", "Voronoi_volume_A3": 11.4}, "guest_to_neighbours_A": {"Cu": [2.57, 2.57, 2.57, 2.57, 2.57, 2.57, 2.57, 2.57, 2.57, 2.57, 2.57, 2.57]}, "guest_Voronoi_volume_A3": 12.0, "largest_move_of_the_host_A": 0.04, "guest_Bader_charge_e": 1.39, "guest_Hirshfeld_moment_muB": 0.0}, "PBEsol": {"guest_Hirshfeld_moment_muB": 0.0}, "RPBE": {"guest_Hirshfeld_moment_muB": 0.0}}], "at_the_boundary": [{"form": "in place of Cu, 2.0 Å from the plane (the roomiest site)", "such_places_per_nm2": 7.37, "r²SCAN": {"site_without_the_guest": {"neighbours": "13 Cu at a mean 2.64 Å", "Voronoi_volume_A3": 12.6}, "guest_to_neighbours_A": {"Cu": [2.57, 2.57, 2.66, 2.67, 2.69, 2.69, 2.7, 2.7, 2.7, 2.7, 2.71, 2.71, 2.73]}, "guest_Voronoi_volume_A3": 13.2, "largest_move_of_the_host_A": 0.07, "guest_Bader_charge_e": 1.42, "guest_Hirshfeld_moment_muB": 0.0, "segregation_energy_eV": -0.42}, "PBEsol": {"guest_Hirshfeld_moment_muB": 0.0}, "RPBE": {"guest_Hirshfeld_moment_muB": 0.0}}, {"form": "in place of Cu, 3.6 Å from the plane", "such_places_per_nm2": 7.37, "r²SCAN": {"site_without_the_guest": {"neighbours": "12 Cu at a mean 2.56 Å", "Voronoi_volume_A3": 11.7}, "guest_to_neighbours_A": {"Cu": [2.47, 2.56, 2.56, 2.56, 2.57, 2.57, 2.63, 2.63, 2.65, 2.66, 2.67, 2.67]}, "guest_Voronoi_volume_A3": 12.4, "largest_move_of_the_host_A": 0.08, "guest_Bader_charge_e": 1.39, "guest_Hirshfeld_moment_muB": 0.0, "segregation_energy_eV": -0.1}}, {"form": "in place of Cu, 1.0 Å from the plane", "such_places_per_nm2": 7.37, "r²SCAN": {"site_without_the_guest": {"neighbours": "12 Cu at a mean 2.55 Å", "Voronoi_volume_A3": 11.6}, "guest_to_neighbours_A": {"Cu": [2.48, 2.48, 2.52, 2.56, 2.56, 2.57, 2.57, 2.68, 2.68, 2.68, 2.68, 2.69]}, "guest_Voronoi_volume_A3": 12.3, "largest_move_of_the_host_A": 0.1, "guest_Bader_charge_e": 1.39, "guest_Hirshfeld_moment_muB": 0.0, "segregation_energy_eV": -0.06}}, {"form": "in place of Cu, on the plane", "such_places_per_nm2": 7.37, "r²SCAN": {"site_without_the_guest": {"neighbours": "12 Cu at a mean 2.54 Å", "Voronoi_volume_A3": 11.5}, "guest_to_neighbours_A": {"Cu": [2.48, 2.48, 2.53, 2.54, 2.56, 2.56, 2.6, 2.6, 2.66, 2.66, 2.68, 2.68]}, "guest_Voronoi_volume_A3": 12.2, "largest_move_of_the_host_A": 0.08, "guest_Bader_charge_e": 1.38, "guest_Hirshfeld_moment_muB": 0.0, "segregation_energy_eV": 0.02}}, {"form": "in place of Cu, 3.2 Å from the plane", "such_places_per_nm2": 7.37, "r²SCAN": {"site_without_the_guest": {"neighbours": "12 Cu at a mean 2.53 Å", "Voronoi_volume_A3": 11.4}, "guest_to_neighbours_A": {"Cu": [2.54, 2.54, 2.54, 2.55, 2.56, 2.56, 2.56, 2.56, 2.57, 2.57, 2.65, 2.66]}, "guest_Voronoi_volume_A3": 12.0, "largest_move_of_the_host_A": 0.08, "guest_Bader_charge_e": 1.38, "guest_Hirshfeld_moment_muB": 0.0, "segregation_energy_eV": 0.02}}, {"form": "in place of Cu, 0.6 Å from the plane", "such_places_per_nm2": 7.37, "r²SCAN": {"site_without_the_guest": {"neighbours": "11 Cu at a mean 2.51 Å", "Voronoi_volume_A3": 11.6}, "guest_to_neighbours_A": {"Cu": [2.5, 2.5, 2.5, 2.5, 2.53, 2.53, 2.57, 2.57, 2.58, 2.58, 2.76]}, "guest_Voronoi_volume_A3": 12.3, "largest_move_of_the_host_A": 0.1, "guest_Bader_charge_e": 1.38, "guest_Hirshfeld_moment_muB": 0.0, "segregation_energy_eV": 0.08}}, {"form": "in place of Cu, 1.6 Å from the plane (the tightest site)", "such_places_per_nm2": 7.37, "r²SCAN": {"site_without_the_guest": {"neighbours": "12 Cu at a mean 2.52 Å", "Voronoi_volume_A3": 11.3}, "guest_to_neighbours_A": {"Cu": [2.48, 2.48, 2.54, 2.54, 2.56, 2.56, 2.57, 2.57, 2.59, 2.59, 2.67, 2.68]}, "guest_Voronoi_volume_A3": 12.0, "largest_move_of_the_host_A": 0.09, "guest_Bader_charge_e": 1.37, "guest_Hirshfeld_moment_muB": 0.0, "segregation_energy_eV": 0.13}}], "lowest_form": {"segregation_energy_eV": {"r²SCAN": -0.42, "PBEsol": -0.41, "RPBE": -0.33}, "agreement": "The methods agree on the sign. In r²SCAN, PBEsol and RPBE the boundary binds the guest. They span 0.09 eV, or 21% of the largest."}, "cohesion": {"method": "The cell is parted at the weakest cut that was found for the clean boundary (others may be as weak) by 13 Å of vacuum, with a dipole correction, and relaxed. The change in the work of separation is the guest's energy on the faces less that in its lowest form at the boundary (Rice and Wang's measure), so a positive one strengthens it and a negative one embrittles it. This is ideal brittle parting, with no plasticity, and it matters only as far as the guest gathers there. r²SCAN relaxed 3 of the potential's forms on the faces.", "lab_check": "This sort passed its lab check, of the sign of a guest's effect on cohesion in metals. Most of those measurements are loose, and the size of the change is unchecked.", "with_the_guest_in_its_lowest_form_on_or_just_under_either_face": {"form": "in place of Cu, 2.6 Å beneath the outermost plane of a face", "r²SCAN": {"site_without_the_guest": {"neighbours": "11 Cu at a mean 2.50 Å", "Voronoi_volume_A3": 11.5}, "guest_to_neighbours_A": {"Cu": [2.45, 2.5, 2.51, 2.51, 2.56, 2.58, 2.58, 2.62, 2.62, 2.66, 2.66]}, "guest_Voronoi_volume_A3": 12.5, "largest_move_of_the_host_A": 0.23, "guest_Bader_charge_e": 1.4, "guest_Hirshfeld_moment_muB": 0.0, "change_in_work_function_eV": -0.05, "segregation_energy_eV": -0.17}, "PBEsol": {"guest_Hirshfeld_moment_muB": 0.0}, "RPBE": {"guest_Hirshfeld_moment_muB": 0.0}, "change_in_work_of_separation_eV_per_guest": {"r²SCAN": 0.25, "PBEsol": 0.25, "RPBE": 0.2}, "at_this_coverage": {"r²SCAN": {"J_m2": 0.04, "percent_of_the_clean_work": 1.2}}, "agreement": "The methods agree on the sign. In r²SCAN, PBEsol and RPBE it raises the work of separation of the boundary. They span 0.05 eV, or 20% of the largest."}, "with_the_guest_left_where_that_cut_finds_it": {"form": "in place of Cu, 1.9 Å beneath the outermost plane of a face, though open to the vacuum", "r²SCAN": {"site_without_the_guest": {"neighbours": "10 Cu at a mean 2.57 Å"}, "guest_to_neighbours_A": {"Cu": [2.58, 2.58, 2.62, 2.63, 2.63, 2.63, 2.64, 2.72, 2.75, 2.75]}, "largest_move_of_the_host_A": 0.13, "guest_Bader_charge_e": 1.33, "guest_Hirshfeld_moment_muB": 0.82, "change_in_work_function_eV": 0.02, "segregation_energy_eV": -0.05}, "PBEsol": {"guest_Hirshfeld_moment_muB": 0.0}, "RPBE": {"guest_Hirshfeld_moment_muB": 0.53}, "change_in_work_of_separation_eV_per_guest": {"r²SCAN": 0.37, "PBEsol": 0.4, "RPBE": 0.45}, "at_this_coverage": {"r²SCAN": {"J_m2": 0.05, "percent_of_the_clean_work": 1.8}}, "agreement": "The methods agree on the sign. In r²SCAN, PBEsol and RPBE it raises the work of this parting, which isn't the easiest. They span 0.08 eV, or 18% of the largest."}}, "structure": {"about": "The lowest form at the boundary, relaxed in r²SCAN, in Å, from the guest outwards. The boundary is normal to z.", "cell": [[10.113, 0.0, 0.0], [5.057, 10.727, 0.0], [0.0, 0.0, 22.992]], "atoms": "Ti 0.00 0.00 0.00; Cu -2.57 0.00 -0.01; Cu 2.57 0.00 -0.01; Cu 0.00 -2.39 -1.17; Cu 0.00 2.64 0.41; Cu -1.26 -2.14 1.01; Cu 1.27 -2.14 1.01; Cu -1.26 1.28 2.01; Cu 1.26 1.28 2.01; Cu -1.28 1.76 -1.61; Cu 1.28 1.76 -1.60; Cu 1.27 -0.55 -2.33; Cu -1.27 -0.55 -2.33; Cu 0.00 -0.78 2.62; Cu -2.52 -2.34 -1.15; Cu 2.52 -2.34 -1.15; Cu -2.52 2.60 0.40; Cu 2.52 2.60 0.40; Cu -2.51 -0.77 2.58; Cu 2.52 -0.76 2.58; Cu 0.00 1.17 -3.76; Cu 0.00 1.12 4.16; Cu -3.79 -2.11 1.00; Cu 3.80 -2.11 1.00; Cu -3.79 1.26 1.98; Cu 3.80 1.26 1.98; Cu 1.26 -4.28 -0.14; Cu -1.26 -4.28 -0.14; Cu -3.80 1.75 -1.60; Cu 3.80 1.75 -1.60; Cu 3.80 -0.55 -2.32; Cu -3.80 -0.55 -2.32; Cu 0.00 3.30 3.04; Cu 1.26 4.19 -1.04; Cu -1.27 4.19 -1.04; Cu 1.26 -2.92 -3.26; Cu -1.27 -2.92 -3.26; Cu 0.00 -1.14 -4.46; Cu 0.00 3.49 -3.05; Cu 0.00 -4.18 2.06; Cu 2.53 1.17 -3.77; Cu -2.53 1.17 -3.77; Cu 1.26 -2.75 3.58; Cu -1.26 -2.75 3.58; Cu 1.27 4.57 1.39; Cu -1.27 4.57 1.39; Cu -2.54 1.12 4.16; Cu 2.54 1.12 4.16; Cu 5.06 0.00 0.00; Cu 2.53 3.30 3.04; Cu -2.53 3.30 3.04; Cu 0.00 -1.18 5.04; Cu 2.53 -1.14 -4.47; Cu -2.54 -1.14 -4.47; Cu 0.00 -4.79 -2.23; Cu 2.53 3.49 -3.06; Cu 2.53 -4.17 2.06; Cu -2.53 -4.17 2.06; Cu -2.54 3.49 -3.06; Cu -5.06 -2.34 -1.15; Cu 5.06 2.60 0.40; Cu -3.79 -4.26 -0.14; Cu 3.79 4.17 -1.04; Cu -5.05 -0.77 2.60; Cu -2.53 -1.18 5.02; Cu 2.53 -1.17 5.02; Cu -3.79 -2.91 -3.25; Cu 2.53 -4.77 -2.23; Cu -2.53 -4.77 -2.22; Cu -3.79 -2.74 3.57; Cu 1.26 2.89 -5.20; Cu -1.27 2.89 -5.20; Cu 3.79 4.55 1.39; Cu 1.26 0.60 -5.92; Cu -1.27 0.59 -5.92; Cu 1.26 3.02 5.17; Cu -1.27 3.02 5.17; Cu 1.27 0.59 6.23; Cu -1.27 0.59 6.23; Cu 0.00 -3.60 -5.29; Cu 5.06 1.17 -3.77; Cu 5.06 1.11 4.15; Cu 0.00 -3.60 5.58; Cu 5.06 3.29 3.03; Cu -1.26 -5.35 4.03; Cu 1.26 -5.35 4.03; Cu -5.06 -1.14 -4.46; Cu 1.26 -1.84 -6.48; Cu -1.27 -1.84 -6.48; Cu -5.06 -4.15 2.05; Cu 5.06 3.48 -3.06; Cu 2.53 -3.61 -5.28; Cu -2.54 -3.61 -5.28; Cu 1.26 5.27 -4.25; Cu -1.27 5.27 -4.25; Cu 3.79 2.89 -5.20; Cu 3.79 0.60 -5.93; Cu -3.80 0.60 -5.93; Cu 3.80 3.03 5.17; Cu 2.53 -3.61 5.58; Cu -2.53 -3.61 5.58; Cu -5.06 -1.18 5.02; Cu -5.06 -4.76 -2.22; Cu 3.80 0.59 6.23; Cu -3.80 0.59 6.23; Cu 1.27 -1.88 7.05; Cu -1.27 -1.88 7.05; Cu -6.32 -4.26 -0.14; Cu 6.32 4.17 -1.04; Cu 0.00 2.45 7.25; Cu -6.33 -2.91 -3.25; Cu -3.80 -5.35 4.03; Cu 3.79 -1.84 -6.48; Cu -3.80 -1.84 -6.48; Cu -6.32 -2.74 3.57; Cu 3.79 5.27 -4.26; Cu -0.01 2.34 -7.49; Cu 0.00 4.69 -6.34; Cu 6.32 4.55 1.38; Cu -0.01 -0.27 -7.92; Cu 0.00 4.83 6.31; Cu 2.53 2.45 7.25; Cu -2.53 2.45 7.25; Cu -5.06 -3.61 -5.27; Cu 3.79 -1.87 7.04; Cu -3.79 -1.87 7.04; Cu 2.52 2.34 -7.49; Cu -2.53 2.34 -7.49; Cu 0.00 -0.10 8.25; Cu 2.52 4.69 -6.34; Cu -2.53 4.69 -6.34; Cu 2.52 -0.27 -7.92; Cu -2.53 -0.27 -7.92; Cu 2.53 4.83 6.31; Cu -2.53 4.83 6.31; Cu -5.06 -3.61 5.57; Cu 1.26 -4.12 -7.36; Cu -1.27 -4.12 -7.36; Cu 2.53 -0.10 8.25; Cu -2.53 -0.10 8.25; Cu 6.32 2.89 -5.20; Cu 6.32 3.03 5.17; Cu 1.26 -4.19 7.75; Cu -1.27 -4.19 7.75; Cu 5.05 2.45 7.25; Cu -6.32 -5.35 4.03; Cu -3.80 -4.12 -7.36; Cu 1.26 -2.23 -8.90; Cu -1.27 -2.23 -8.90; Cu 6.32 5.27 -4.26; Cu 5.05 2.34 -7.49; Cu 5.05 4.69 -6.34; Cu -5.06 -0.27 -7.92; Cu 5.05 4.83 6.31; Cu 0.00 -2.47 9.19; Cu 1.26 1.75 9.27; Cu -1.27 1.75 9.27; Cu 1.26 4.23 8.45; Cu -1.27 4.23 8.45; Cu -3.80 -4.18 7.75; Cu 1.26 1.12 -9.46; Cu -1.27 1.12 -9.46; Cu 1.26 4.44 -8.48; Cu -1.27 4.44 -8.48; Cu -5.06 -0.10 8.25; Cu 2.53 -2.47 9.19; Cu -2.53 -2.47 9.19; Cu 3.79 -2.23 -8.90; Cu -3.80 -2.23 -8.90; Cu 3.79 1.75 9.27; Cu -3.80 1.75 9.27; Cu 3.79 4.23 8.45; Cu 3.79 1.12 -9.46; Cu -3.80 1.12 -9.46; Cu 3.79 4.44 -8.48; Cu 1.26 -0.67 10.34; Cu -1.27 -0.67 10.34; Cu -0.01 -4.25 -9.54; Cu -6.32 -4.12 -7.36; Cu -0.01 -0.92 -10.52; Cu -0.01 3.13 -10.10; Cu 2.52 -4.25 -9.54; Cu -2.53 -4.25 -9.54; Cu -5.06 -2.47 9.19; Cu -6.32 -4.18 7.75; Cu 2.52 -0.92 -10.52; Cu -2.53 -0.92 -10.52; Cu 2.52 3.13 -10.10; Cu -2.53 3.13 -10.10; Cu -0.01 -4.76 9.92; Cu 3.79 -0.67 10.34; Cu -3.80 -0.67 10.34; Cu -0.01 3.53 10.46; Cu 2.52 -4.77 9.92; Cu -2.53 -4.77 9.92; Cu 2.52 3.53 10.47; Cu -2.53 3.53 10.47; Cu 6.32 4.23 8.45; Cu -0.01 1.24 11.35; Cu 6.31 4.44 -8.48; Cu -5.06 -4.25 -9.54; Cu 2.52 1.24 11.35; Cu -2.54 1.24 11.35; Cu -5.06 -0.92 -10.52; Cu 5.05 3.13 -10.10; Cu 1.26 -3.02 11.48; Cu -1.27 -3.02 11.48; Cu -5.06 -4.76 9.92; Cu 5.05 3.53 10.47; Cu 1.26 5.09 -11.09; Cu -1.27 5.09 -11.09; Cu -3.80 -3.02 11.48; Cu 5.05 1.24 11.35; Cu 3.79 5.09 -11.09; Cu -6.32 -3.02 11.48; Cu 6.31 5.09 -11.09"}, "run_times": ["relaxations with the learned potential PET-MAD, which propose the guest's sites, 3 runs (108 to 216 atoms): 96 to 569 s each on 16 vCPUs (AMD EPYC).", "r²SCAN relaxation, 4 runs (108 to 109 atoms): 95 to 452 s each on 8 vCPUs (AMD EPYC).", "r²SCAN single point, with a search for lower electronic states, in the DFT code, 2 runs (108 atoms): 354 to 633 s each on 16 vCPUs (AMD EPYC).", "PBEsol stresses of the perfect crystal, for its lattice, in the DFT code (1 atoms): 4 s on 16 vCPUs (AMD EPYC).", "PBEsol single point, with a search for lower electronic states, in the DFT code, 2 runs (108 atoms): 319 to 601 s each on 8 vCPUs (AMD EPYC).", "RPBE stresses of the perfect crystal, for its lattice, in the DFT code (1 atoms): 5 s on 16 vCPUs (AMD EPYC).", "RPBE single point, with a search for lower electronic states, in the DFT code, 2 runs (108 atoms): 466 to 1,300 s each on 8 vCPUs (AMD EPYC).", "r²SCAN relaxation, 5 runs (216 atoms): 250 to 570 s each on 16 vCPUs (AMD EPYC, Intel Xeon).", "r²SCAN relaxation, in which at least one calculation stopped for want of memory, 3 runs: 421 to 1,444 s each on 16 vCPUs (AMD EPYC, Intel Xeon).", "r²SCAN relaxation, 3 runs (216 atoms): 396 to 638 s each on 32 vCPUs (AMD EPYC, Intel Xeon).", "r²SCAN relaxation, 5 runs (216 atoms): 12 to 36 s each on one H100.", "r²SCAN single point, with a search for lower electronic states, in the DFT code, 2 runs (216 atoms): 58 to 85 s each on one H200.", "r²SCAN single point, with a search for lower electronic states, in the DFT code, 10 runs (216 atoms): 49 to 78 s each on one H100.", "PBEsol single point, with a search for lower electronic states, in the DFT code, 3 runs (216 atoms): 44 to 46 s each on one H100.", "PBEsol single point, with a search for lower electronic states, in the DFT code, 2 runs (216 atoms): 36 to 44 s each on one H200.", "RPBE single point, with a search for lower electronic states, in the DFT code, 3 runs (216 atoms): 58 to 60 s each on one H100.", "RPBE single point, with a search for lower electronic states, in the DFT code, 2 runs (216 atoms): 36 to 41 s each on one H200.", "r²SCAN relaxation (216 atoms): 21 s on one H200."]}